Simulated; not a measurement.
{"formula": "Ag2Zr3OF12", "space_group": "R-3m", "property": "orbital make-up of the electronic states", "method": {"name": "r²SCAN, with Löwdin's projections of the states", "program": "our DFT code", "known_error": "In our tests on 61 crystals, our DFT code and VASP agreed within 0.05 eV on a centre and 1 point on a share nine times in ten, but another choice of orbitals often changes a share by 10 to 60% of itself, and typically moves a centre by 0.1 eV, or by 0.3 for an early metal's d and 0.7 for a metal's p."}, "notes": ["Our DFT code projects the states on free atoms' orbitals, made orthogonal by Löwdin's method, and our own script averages over energy, so counts and shares are approximate.", "A shell's centre is the mean energy of the middle 80% of its filled states, over all its element's atoms, and its marks are the means around their 10% and 90% points. Its count includes its share of the bonds, so a formally empty shell has one too.", "What a shell has below the lowest energy that is counted, as in the 2s bands of N, O and F, is left out, so its count can be short.", "Energies are from the valence-band top, and states are counted down to −12 eV. A shell may have gaps between its marks, so its centre is a mean and needn't be a level. Weight in a distant band can pull a mark far out, and the centre too.", "The shares of the highest filled and the lowest empty state are means over any states that are degenerate with them. Those within 0.3 eV can differ, since a flatter band nearby can outweigh that state.", "The remaining notes are on the crystal's structure and ground state.", "r²SCAN puts Cu's and Ag's filled d levels too high, so such a compound's gap is typically 1 to 2 eV too narrow, and can close."], "caution": "Some of these results are doubtful; see the notes after them.", "values": {"filled_shells": {"Ag 4d": {"electrons_per_atom": 10.0, "centre_eV": -0.68, "lower_mark_eV": -1.9, "upper_mark_eV": -0.1}, "Zr 4d": {"electrons_per_atom": 1.5, "centre_eV": -5.19, "lower_mark_eV": -6.2, "upper_mark_eV": -3.1}, "O 2p": {"electrons_per_atom": 4.9, "centre_eV": -3.04, "lower_mark_eV": -5.5, "upper_mark_eV": -2.2}, "F 2p": {"electrons_per_atom": 5.6, "centre_eV": -4.14, "lower_mark_eV": -5.9, "upper_mark_eV": -2.7}}, "shares_within_0.3_eV_of_the_valence_band_top_percent": {"Ag 4d": 87, "F 2p": 11, "Zr 4d": 1, "the rest": 1}, "shares_within_0.3_eV_of_the_conduction_band_bottom_percent": {"Zr 4d": 9, "F 2p": 5, "Ag 4d": 1, "O 2p": 1, "the rest": 85}, "shares_of_the_highest_filled_state_percent": {"Ag 4d": 85, "F 2p": 13, "Zr 4d": 1, "the rest": 1}, "shares_of_the_lowest_empty_state_percent": {"Zr 4d": 6, "F 2p": 3, "O 2p": 1, "Ag 4d": 1, "the rest": 90}}, "structure": {"cell": {"a": 7.655, "c": 26.946}, "sites": [["Ag", "3a", 0, 0, 0], ["Ag", "3b", 0, 0, 0.5], ["Ag", "6c", 0, 0, 0.1328], ["Zr", "18h", 0.1515, 0.8485, 0.2665], ["O", "6c", 0, 0, 0.2831], ["F", "18f", 0.3466, 0, 0], ["F", "18h", 0.1119, 0.8881, 0.5868], ["F", "18h", 0.1425, 0.8575, 0.1931], ["F", "18h", 0.1605, 0.8395, 0.9179]], "relaxed_in": "r²SCAN", "starting_structure": "a guess, made by putting other elements into another crystal's structure, and relaxing or resizing it with learned potentials"}, "ground_state": {"method": "r²SCAN", "program": "our DFT code", "energy_above_hull_meV_per_atom": 0, "magnetic_order": "none"}, "notes_on_the_results": {"notes": ["The rest of the states lies in shells that aren't named, such as most elements' outer s, or in no orbital, as between the atoms. At the conduction-band bottom it is so large that the named shells are a poor description. Most metals' empty p shells aren't projected on, so their neighbours' counts and shares take in part of that weight."]}, "run_times": {"this_property": ["Our DFT code, r²SCAN single point with density of states (36 atoms, 4×4×4 k-mesh, 9×9×9 k-mesh for the density of states): 51 s on 16 vCPUs (AMD EPYC)."]}}